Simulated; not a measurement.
{"title": "Be dissolved in Ti₂AlC", "series": ["Be in conducting carbides, between the sites", "Be in conducting carbides, on a metal's site", "Be in conducting carbides, on a non-metal's site", "Guests in Ti₂AlC, between the sites", "Guests in Ti₂AlC, on the Al site", "Guests in Ti₂AlC, on the C site", "Guests in Ti₂AlC, on the Ti site"], "method": "Plane-wave PAW DFT in our DFT code, in a neutral periodic cell of the ideal crystal, of fixed size, at 0 K, with no zero-point energy or spin–orbit coupling. The learned potential PET-OMat-S 1.0 proposed starting structures, and gives none of the values. r²SCAN relaxed them with quicker settings: a 2×2×2 k-mesh, a smearing of 0.2 eV, coarser grids, larger cores for a host's late metals, and plane waves that fade out around 390 eV. r²SCAN's energies are single points at those structures, on a 6×6×5 mesh (interpolated from a coarser one) with that cutoff at 390 eV and a search for lower electronic and magnetic states, and are extrapolated from a smearing of 0.1 eV to none. PBEsol, RPBE and optB86b-vdW gave single points on the coarse mesh, with spin only where r²SCAN has moments and with those structures stretched to each one's own lattice, and take r²SCAN's correction for the mesh.", "definitions": "A solution energy is that of putting one guest atom in the crystal, and is positive where that costs energy. The guest comes from hexagonal close-packed Be. A removed host atom joins its own pure element (hexagonal close-packed Ti; face-centred cubic Al; diamond), so energies for different sites aren't for one equilibrium. A relaxation volume is by how much the defect would swell the crystal at a fixed shape (which the bulk modulus also assumes), from the cell's pressure. The strain energy is roughly what that swelling would take off the solution energy, and hasn't been taken off.", "known_errors": "These solution energies haven't been checked against measurements. In tests, a final mesh 1.6 times as dense moved 9 solution energies by 0.03 eV on average (0.9% of their size, and 0.06 eV at most). Cells of twice the size moved 15 solution energies by 0.05 eV on average (1.4% of their size, and 0.19 eV at most). VASP in our DFT code's place moved 9 solution energies by 0.01 eV on average (0.3% of their size, and 0.03 eV at most).", "host": {"name": "Ti₂AlC", "structure": "layered MAX phase", "space_group": "P6_3/mmc (194)", "r²SCAN lattice constants, Å": [3.055, 3.055, 13.717], "r²SCAN bulk modulus, GPa": 147, "supercell": "128 sites, at least 12.22 Å from their images", "formation energy, eV per atom": {"r²SCAN": -0.83, "PBEsol": -0.77, "RPBE": -0.74, "optB86b-vdW": -0.77}, "r²SCAN mean Bader charges, e": {"Ti": 1.45, "Al": -0.82, "C": -2.07}}, "sites": {"on the Ti site": {"solution energy, eV": {"against pure Ti": {"r²SCAN": 2.96, "PBEsol": 2.89, "RPBE": 2.74, "optB86b-vdW": 2.8}}, "agreement": "r²SCAN, PBEsol, RPBE and optB86b-vdW put it from 2.74 to 2.96 eV, a spread of 7% of r²SCAN's value.", "in r²SCAN": {"guest's nearest atoms' distances, Å": {"C": [1.9, 1.9, 1.9]}, "guest's Bader charge, e": 1.59, "guest's Bader volume, Å³": 2.8, "guest's moment, μB": 0.0, "relaxation volume, Å³": -3.7, "those distances in the perfect crystal, Å": {"C": [2.1, 2.1, 2.1]}, "guest's distance from the site, Å": 0.44, "largest move of a host atom, Å": 0.03, "strain energy of the fixed cell, eV": 0.0, "atoms around the guest (x y z from it, Å)": "C 1.52 -0.87 0.73; C -1.52 -0.87 0.73; C 0.00 1.75 0.73; Ti 0.00 -1.75 1.86; Ti 1.52 0.87 1.86; Ti -1.52 0.87 1.86; Ti 1.51 -2.62 -0.44; Ti -1.52 -2.62 -0.44; Ti 1.51 2.62 -0.44; Ti -1.51 2.62 -0.44; Ti 3.03 0.00 -0.44; Ti -3.03 0.00 -0.44; Al -1.52 0.88 -2.72; Al 1.52 0.88 -2.72; Al 0.00 -1.77 -2.73"}}, "on the Al site": {"solution energy, eV": {"against pure Al": {"r²SCAN": 1.63, "PBEsol": 1.63, "RPBE": 1.54, "optB86b-vdW": 1.6}}, "agreement": "r²SCAN, PBEsol, RPBE and optB86b-vdW put it from 1.54 to 1.63 eV, a spread of 6% of r²SCAN's value.", "in r²SCAN": {"guest's nearest atoms' distances, Å": {"Ti": [2.86, 2.86, 2.86, 2.86, 2.86, 2.86], "Al": [3.0, 3.0, 3.0, 3.0, 3.0, 3.0]}, "guest's Bader charge, e": -0.57, "guest's Bader volume, Å³": 16.5, "guest's moment, μB": 0.0, "relaxation volume, Å³": -3.0, "those distances in the perfect crystal, Å": {"Ti": [2.89, 2.89, 2.89, 2.89, 2.89, 2.89], "Al": [3.05, 3.05, 3.05, 3.05, 3.05, 3.05]}, "guest's distance from the site, Å": 0.0, "largest move of a host atom, Å": 0.06, "strain energy of the fixed cell, eV": 0.0, "atoms around the guest (x y z from it, Å)": "Ti 1.51 -0.87 -2.27; Ti -1.51 -0.87 -2.27; Ti 1.51 -0.87 2.27; Ti 0.00 1.75 -2.27; Ti -1.51 -0.87 2.27; Ti 0.00 1.75 2.27; Al 3.00 0.01 0.00; Al -3.00 0.01 0.00; Al 1.49 -2.61 0.00; Al -1.49 -2.61 0.00; Al 1.51 2.60 0.00; Al -1.51 2.60 0.00"}}, "on the C site": {"solution energy, eV": {"against pure C": {"r²SCAN": 4.53, "PBEsol": 4.37, "RPBE": 4.12, "optB86b-vdW": 4.31}}, "agreement": "r²SCAN, PBEsol, RPBE and optB86b-vdW put it from 4.12 to 4.53 eV, a spread of 9% of r²SCAN's value.", "in r²SCAN": {"guest's nearest atoms' distances, Å": {"Ti": [2.23, 2.23, 2.24, 2.24, 2.24, 2.24]}, "guest's Bader charge, e": -0.88, "guest's Bader volume, Å³": 12.0, "guest's moment, μB": 0.0, "relaxation volume, Å³": 8.3, "those distances in the perfect crystal, Å": {"Ti": [2.1, 2.1, 2.1, 2.1, 2.1, 2.1]}, "guest's distance from the site, Å": 0.0, "largest move of a host atom, Å": 0.13, "strain energy of the fixed cell, eV": 0.02, "atoms around the guest (x y z from it, Å)": "Ti 0.00 1.88 1.20; Ti 0.00 -1.88 -1.20; Ti 1.63 0.94 -1.20; Ti 1.63 -0.94 1.20; Ti -1.63 -0.94 1.20; Ti -1.63 0.94 -1.20; C 1.54 2.66 0.00; C 1.54 -2.66 0.00; C -1.54 2.66 0.00; C -1.54 -2.66 0.00; C 3.08 0.00 0.00; C -3.08 0.00 0.00"}}, "added, as an interstitial": {"solution energy, eV": {"r²SCAN": 0.32, "PBEsol": 0.36, "RPBE": 0.38, "optB86b-vdW": 0.32}, "agreement": "r²SCAN, PBEsol, RPBE and optB86b-vdW put it from 0.32 to 0.38 eV, a spread of 19% of r²SCAN's value.", "in r²SCAN": {"form": "The guest lies off the sites, 1.76 Å from the nearest.", "guest's nearest atoms' distances, Å": {"Al": [2.2, 2.2, 2.2], "Ti": [2.81, 2.82, 2.82, 2.82, 2.83, 2.83]}, "guest's moment, μB": 0.0, "relaxation volume, Å³": 3.8, "atoms around the guest (x y z from it, Å)": "Al -1.90 1.10 -0.01; Al 1.90 1.10 -0.01; Al 0.00 -2.20 -0.01; Ti 0.00 1.75 2.20; Ti 1.52 -0.88 2.21; Ti -1.52 -0.88 2.21; Ti 0.00 1.75 -2.22; Ti 1.52 -0.88 -2.22; Ti -1.52 -0.88 -2.22; C 0.00 0.00 3.38; C 0.00 0.00 -3.39", "strain energy of the fixed cell, eV": 0.0}}}, "run_times": ["r²SCAN relaxation of the perfect supercell, in our DFT code (128 atoms): 74 s on 16 vCPUs (AMD EPYC).", "r²SCAN single points at the full cutoff, on the fine mesh with a search for lower electronic states, and on the coarse mesh, in our DFT code (128 atoms): 352 s on 32 vCPUs (AMD EPYC).", "single points in PBEsol, RPBE, optB86b-vdW, in our DFT code (128 atoms): 175 s on 8 vCPUs (AMD EPYC).", "relaxations of a reference crystal or molecule in each functional, in our DFT code, 10 runs (1 to 8 atoms): 4 to 49 s each on 8 vCPUs (AMD EPYC, Intel Xeon).", "a search for single sites' forms with the learned potential PET-OMat-S 1.0, which only proposes structures, 3 runs (128 atoms): 75 to 88 s each on 4 vCPUs (AMD EPYC).", "r²SCAN relaxations of one site, in our DFT code, 3 runs (128 atoms): 104 to 125 s each on 8 vCPUs (AMD EPYC 9755).", "r²SCAN single points at the full cutoff, on the fine mesh with a search for lower electronic states, and on the coarse mesh, in our DFT code, 6 runs (128 to 129 atoms): 30 to 42 s each on one H100.", "single points in PBEsol, RPBE, optB86b-vdW, in our DFT code, 4 runs (128 to 129 atoms): 11 to 38 s each on one H100.", "a search for forms and paths with the learned potential PET-OMat-S 1.0, which only proposes structures (129 atoms): 1,040 s on 8 vCPUs (AMD EPYC).", "a stretch of the search for the lowest path, which is many r²SCAN relaxations and elastic bands, in our DFT code (129 atoms): 259 s on one H100."]}